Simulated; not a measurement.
{"series": "Wet etching by water, helped by H₃PO₄, with 3 further water molecules: Si–H, with H or GeH₃ on the centre", "what_changes": "the number of GeH₃ groups on the centre", "about": "These values are gathered from the members' own records, and the series may have further members that aren't given here. A pair of members is compared in the methods that have both. The methods disagree on it if two put it in opposite orders, each by more than any stated margin, and it's otherwise too close to tell if one is within that margin. Signs are counted likewise. A percentage is null where the mean size is within the margin. Agreement between methods doesn't show that they're right.", "quantities": [{"quantity": "the free-energy barrier at 25 °C, in kJ/mol, as the largest rise from the separate reactants, their complex or an intermediate", "methods_and_checks": ["Each cluster is a free molecule, whose name gives the bond that breaks after a dash, or as atoms 1 and 2 of its SMILES, and one step's rate isn't a film's etch rate. The functionals' values are def2-TZVPD single points by PySCF 2.15.1, in SMD water unless another continuum is named, on B3LYP-D4's structures, which a learned potential proposed, and with B3LYP-D4's vibrations. Any CCSD(T) is Psi4 1.11's DLPNO, with MP2's correction to the basis limit and ωB97M-V's solvation. The separate reactants are the cluster alone, and the etchant with its waters, each at 1 mol/L but for water, which is pure. Every method's barrier is along the path whose top is the lowest found by ωB97M-V, though it may start from a minimum beside that path, and every method's highest free energy is on that same path, which needn't be the lowest by the other methods. These calculations missed their check against measurements. ωB97M-V's barriers are 13 kJ/mol (17%) off on average for molecules in water, and order 49 of 53 clearly different pairs rightly, but its differences are about as far off as the measured ones are large. Against films' etch rates it's 27 kJ/mol (30%) off for Si, Ge and their compounds, and 44 (54%) too low for metals' oxides. It orders only 24 of 35 clear pairs of films rightly, and wrongly makes nitride faster than silica in dilute HF, and Ge slower than Si in H₂O₂.", "Water's own path also runs in such a bath, so a barrier above water's doesn't mean that this etchant slows the step."], "members": [{"member": "SiH₃–H", "note": "Direct.", "ωB97M-V": 130.3, "PBE0-D3(BJ)": 116.7, "r²SCAN-D4": 109.3, "LC-ωPBE-D3(BJ)": 125.9, "CCSD(T)": 142.7, "ωB97M-V in C-PCM": 136.0}, {"member": "SiH₂(GeH₃)–H", "note": "Direct.", "ωB97M-V": 138.1, "PBE0-D3(BJ)": 126.6, "r²SCAN-D4": 119.4, "LC-ωPBE-D3(BJ)": 132.8, "ωB97M-V in C-PCM": 146.8}, {"member": "SiH(GeH₃)₂–H", "note": "Direct.", "ωB97M-V": 139.3, "PBE0-D3(BJ)": 127.2, "r²SCAN-D4": 120.2, "LC-ωPBE-D3(BJ)": 133.9, "ωB97M-V in C-PCM": 149.0}, {"member": "Si(GeH₃)₃–H", "note": "Direct.", "ωB97M-V": 147.6, "PBE0-D3(BJ)": 140.0, "r²SCAN-D4": 132.2, "LC-ωPBE-D3(BJ)": 142.7, "ωB97M-V in C-PCM": 159.5}], "agreement": {"margin": 4.0, "all methods": {"on_each_member's_sign": {"agree": 4, "disagree": 0}, "on_each_pair's_order": {"agree": 5, "disagree": 0, "too_close_to_tell": 1}}, "PBE0-D3(BJ) against ωB97M-V": {"on_each_member's_sign": {"agree": 4, "disagree": 0}, "on_each_pair's_order": {"agree": 5, "disagree": 0, "too_close_to_tell": 1}, "mean_difference": -11.2, "mean_absolute_difference_as_percent_of_the_mean_size": 8.1, "mean_absolute_difference_in_changes_between_members_as_percent_of_their_mean_size": 35.0}, "r²SCAN-D4 against ωB97M-V": {"on_each_member's_sign": {"agree": 4, "disagree": 0}, "on_each_pair's_order": {"agree": 5, "disagree": 0, "too_close_to_tell": 1}, "mean_difference": -18.6, "mean_absolute_difference_as_percent_of_the_mean_size": 13.4, "mean_absolute_difference_in_changes_between_members_as_percent_of_their_mean_size": 32.4}, "LC-ωPBE-D3(BJ) against ωB97M-V": {"on_each_member's_sign": {"agree": 4, "disagree": 0}, "on_each_pair's_order": {"agree": 5, "disagree": 0, "too_close_to_tell": 1}, "mean_difference": -5.0, "mean_absolute_difference_as_percent_of_the_mean_size": 3.6, "mean_absolute_difference_in_changes_between_members_as_percent_of_their_mean_size": 6.4}, "ωB97M-V in C-PCM against ωB97M-V": {"on_each_member's_sign": {"agree": 4, "disagree": 0}, "on_each_pair's_order": {"agree": 5, "disagree": 0, "too_close_to_tell": 1}, "mean_difference": 9.0, "mean_absolute_difference_as_percent_of_the_mean_size": 6.5, "mean_absolute_difference_in_changes_between_members_as_percent_of_their_mean_size": 36.9}}}, {"quantity": "the path's highest free energy above the separate reactants at 25 °C, in kJ/mol", "methods_and_checks": ["Each cluster is a free molecule, whose name gives the bond that breaks after a dash, or as atoms 1 and 2 of its SMILES, and one step's rate isn't a film's etch rate. The functionals' values are def2-TZVPD single points by PySCF 2.15.1, in SMD water unless another continuum is named, on B3LYP-D4's structures, which a learned potential proposed, and with B3LYP-D4's vibrations. Any CCSD(T) is Psi4 1.11's DLPNO, with MP2's correction to the basis limit and ωB97M-V's solvation. The separate reactants are the cluster alone, and the etchant with its waters, each at 1 mol/L but for water, which is pure. Every method's barrier is along the path whose top is the lowest found by ωB97M-V, though it may start from a minimum beside that path, and every method's highest free energy is on that same path, which needn't be the lowest by the other methods. These calculations missed their check against measurements. ωB97M-V's barriers are 13 kJ/mol (17%) off on average for molecules in water, and order 49 of 53 clearly different pairs rightly, but its differences are about as far off as the measured ones are large. Against films' etch rates it's 27 kJ/mol (30%) off for Si, Ge and their compounds, and 44 (54%) too low for metals' oxides. It orders only 24 of 35 clear pairs of films rightly, and wrongly makes nitride faster than silica in dilute HF, and Ge slower than Si in H₂O₂.", "Water's own path also runs in such a bath, so a barrier above water's doesn't mean that this etchant slows the step."], "members": [{"member": "SiH₃–H", "ωB97M-V": 130.3, "PBE0-D3(BJ)": 116.7, "r²SCAN-D4": 109.3, "LC-ωPBE-D3(BJ)": 125.9, "CCSD(T)": 142.7, "ωB97M-V in C-PCM": 136.0}, {"member": "SiH₂(GeH₃)–H", "ωB97M-V": 138.1, "PBE0-D3(BJ)": 126.6, "r²SCAN-D4": 119.4, "LC-ωPBE-D3(BJ)": 132.8, "ωB97M-V in C-PCM": 146.8}, {"member": "SiH(GeH₃)₂–H", "ωB97M-V": 139.3, "PBE0-D3(BJ)": 127.2, "r²SCAN-D4": 120.2, "LC-ωPBE-D3(BJ)": 133.9, "ωB97M-V in C-PCM": 149.0}, {"member": "Si(GeH₃)₃–H", "ωB97M-V": 147.6, "PBE0-D3(BJ)": 140.0, "r²SCAN-D4": 132.2, "LC-ωPBE-D3(BJ)": 142.7, "ωB97M-V in C-PCM": 159.5}], "agreement": {"margin": 4.0, "all methods": {"on_each_member's_sign": {"agree": 4, "disagree": 0}, "on_each_pair's_order": {"agree": 5, "disagree": 0, "too_close_to_tell": 1}}, "PBE0-D3(BJ) against ωB97M-V": {"on_each_member's_sign": {"agree": 4, "disagree": 0}, "on_each_pair's_order": {"agree": 5, "disagree": 0, "too_close_to_tell": 1}, "mean_difference": -11.2, "mean_absolute_difference_as_percent_of_the_mean_size": 8.1, "mean_absolute_difference_in_changes_between_members_as_percent_of_their_mean_size": 35.0}, "r²SCAN-D4 against ωB97M-V": {"on_each_member's_sign": {"agree": 4, "disagree": 0}, "on_each_pair's_order": {"agree": 5, "disagree": 0, "too_close_to_tell": 1}, "mean_difference": -18.6, "mean_absolute_difference_as_percent_of_the_mean_size": 13.4, "mean_absolute_difference_in_changes_between_members_as_percent_of_their_mean_size": 32.4}, "LC-ωPBE-D3(BJ) against ωB97M-V": {"on_each_member's_sign": {"agree": 4, "disagree": 0}, "on_each_pair's_order": {"agree": 5, "disagree": 0, "too_close_to_tell": 1}, "mean_difference": -5.0, "mean_absolute_difference_as_percent_of_the_mean_size": 3.6, "mean_absolute_difference_in_changes_between_members_as_percent_of_their_mean_size": 6.4}, "ωB97M-V in C-PCM against ωB97M-V": {"on_each_member's_sign": {"agree": 4, "disagree": 0}, "on_each_pair's_order": {"agree": 5, "disagree": 0, "too_close_to_tell": 1}, "mean_difference": 9.0, "mean_absolute_difference_as_percent_of_the_mean_size": 6.5, "mean_absolute_difference_in_changes_between_members_as_percent_of_their_mean_size": 36.9}}}]}